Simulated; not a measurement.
{"formula": "Mg5PtZn4", "space_group": "P4/mmm", "property": "plasma frequency and Fermi velocity", "method": {"name": "r²SCAN", "program": "The DFT code and BoltzTraP2 26.3.1", "known_error": "In our tests on 28 metals, its plasma frequencies missed the measured ones by 13% in the median and were mostly too high, most of all in the magnets Fe and FeSn, at 1.7 and 2.6 times the measured."}, "notes": ["BoltzTraP2 interpolated the bands from 1965 irreducible k-points. The sums over the Fermi surface are at 300 K, without spin–orbit coupling. The plasma frequency is Drude's, unscreened. All electrons are taken to have one mean free path λ, which isn't calculated. Correlations that make electrons heavier are left out."], "values": {"plasma_frequency_eV": 6.9, "rms_fermi_velocity_1e5_m_per_s": 10.6, "resistivity_times_mean_free_path_1e-16_ohm_m2": 11.6, "lowest_plasma_frequency_eV": 5.27, "highest_plasma_frequency_eV": 7.59, "resistivity_times_mean_free_path_along_best_axis_1e-16_ohm_m2": 10.0, "resistivity_times_mean_free_path_along_worst_axis_1e-16_ohm_m2": 16.8}, "structure": {"cell": {"a": 3.279, "c": 15.757}, "sites": [["Mg", "1a", 0, 0, 0], ["Mg", "2g", 0, 0, 0.204], ["Mg", "2g", 0, 0, 0.4087], ["Pt", "1d", 0.5, 0.5, 0.5], ["Zn", "2h", 0.5, 0.5, 0.1005], ["Zn", "2h", 0.5, 0.5, 0.3094]], "relaxed_in": "r²SCAN", "starting_structure": "a guess, made by putting other elements into a known structure and scaling its cell"}, "ground_state": {"method": "r²SCAN", "program": "dft", "energy_above_hull_meV_per_atom": 97, "magnetic_order": "none"}, "notes_on_the_results": {"notes": ["The plasma frequency is 7.59 eV in the ab plane and 5.27 along c, with a root mean square of 6.90. On their own k-mesh, these sums have 0.28 states per eV and atom at the Fermi level.", "The resistivity times λ is 10.0 × 10⁻¹⁶ Ω m² in the ab plane and 16.8 along c, with a harmonic mean of 11.6."]}, "run_times": {"this_property": ["r²SCAN single point with band energies (10 atoms, 288 k-points, bands at 56 k-points): 20 s on 4 vCPUs (Intel Xeon).", "r²SCAN single point with band energies, 8 runs (10 atoms, 288 k-points): from 10 s (bands at 304 k-points) to 61 s (bands at 1,965 k-points) on 16 vCPUs (Intel Xeon), summing to 3.5 min.", "BoltzTraP2, band interpolation and Boltzmann transport, 5 runs (10 atoms): from 10 s (6 bands, 56 irreducible k-points) to 40 s (7 bands, 1,965 irreducible k-points) on 4 vCPUs (AMD EPYC), summing to 85 s.", "Together these used 62 vCPU-minutes."]}}